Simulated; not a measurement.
{"property": "cleavage with guests", "host": "Mo", "host_structure": "bcc", "plane": "(1 0 0)", "guest": "As on Mo sites", "coverage": "2.52 per nm², which is 1 in 4 of the plane's own cells", "series": ["The cleavage of bcc Mo on (1 0 0), with guests on Mo sites, 1 in 4 cells", "The cleavage of bcc Mo on (1 0 0), with As on Mo sites"], "definition": "The guests lie in an ordered sheet at the cut. The work of separation is the energy to part the crystal at a cut, per unit area, and so is the sum of the two new faces' energies. The rigid one moves the two sides apart with no atom relaxed, and the traction is its slope with the opening. The relaxed work's change for each guest is the guest's energy on the new face less that in the crystal, which is the segregation energy in Rice and Wang's theory of embrittlement. A negative one weakens the crystal. The number of guests is fixed, as in a fast fracture, and every cell is neutral. The relaxed work takes them from their lowest form in the crystal to their lowest on a face, and the rigid one parts the crystal as it has relaxed around them. The rigid values are those of one cut. The cut one layer further along, or one that leaves the guests on the other half, can be weaker. Other defects of the same atoms in the crystal, such as an interstitial guest beside a vacancy, weren't searched, and may be lower. The z axis is the plane's normal, so a slab's upper face is (1 0 0).", "method": "r²SCAN in VASP 6.6.1 (a patched build), on 40 sites that are 15.8 Å thick, in a cell of 6.30 × 6.30 Å, with about 12.5 Å of vacuum once they're apart. The learned potential PET-MAD ranked the plane's cuts, of which r²SCAN's lowest was taken, and searched the clean faces for a reconstruction in this cell. It then relaxed the guest from the faces' outermost Mo sites, and from each sort of Mo site in the crystal, in 22 relaxations. r²SCAN relaxed the lowest forms, and every value and structure here is DFT's. In the crystal the plane's lattice and the cell's lean were held, and its height relaxed on the coarser mesh, so the traction at no opening isn't quite zero. The guest was given no moment of its own in its relaxations. In the guest's relaxations, the host's own atoms were given moments only on a face whose clean form has some. Proposed forms in which a layer peels off, or a whole dense plane of a clean face slides onto other sites, were left out, since in a metastable crystal they begin another phase. The slab's middle, with 8 of its atoms, was held as in the crystal. The rest was relaxed on 18 k-points, and the energy is on 49 k-points, with Methfessel–Paxton smearing of 0.16 eV and, where its faces differ, a dipole correction. A relaxation had that only if the slab has a gap and its two vacuum levels differ by over 1 eV. The closed cell has the same points in the plane, and its cut was opened by lengthening its third vector, with fewer points along that as it opens, which can move the curve's tail by up to 3% of the work. All values are from plane waves to 600 eV and the PAW datasets Mo_sv_GW and As_d. Stresses were corrected for the basis's Pulay stress. Moments, parallel on each face, were tried on any d elements among the atoms that lose bonds. A magnetic state is given if it's over 4 meV lower, so where moments are just setting in, a traction can be too high by a few per cent of the peak. PBEsol, RPBE and r²SCAN+rVV10 repeated the key energies, and the traction at r²SCAN's peak, as single points on its structures, strained to their own lattices, but for r²SCAN+rVV10, which is on r²SCAN's. The other functionals had the starting moments of r²SCAN's magnetic states, and tried no others. Bader's charges are from critic2. Neighbours are listed out to 3.33 Å, or to 1.22 times the nearest one's distance if that is more, and gaps are those on the k-mesh. There is no spin–orbit coupling, zero-point motion or temperature.", "known_errors": "On the cases calculated so far, the main method missed its check against published measurements, most of them taken from abstracts or at second hand: against solutes' measured enthalpies of segregation to elements' surfaces, the sign was right in 63 of 69. The size was off by 85% (0.33 eV) at the median of 30, and typically 1.7 times the measured one, and the order was right in 87% of the pairs whose measurements differ by over 30%. In a few tests, a finer k-mesh, a thicker slab or single points in a second code, our DFT code, moved a guest's change in the relaxed work by about 0.01 eV, or under 1% of its cell's work. A harder search of 9 random cases moved none by over 0.01 eV. Those forms are included, but a face, or a guest on a site, may have a lower one too. The changes in the rigid work and the traction depend far more on the guest's form, and on how it lies to the cut: with N in AlN, two equally low forms give the first as 0.0 and −1.0 eV. ", "doubts": ["Some of these results are doubtful; see the notes after them."], "change_in_the_relaxed_work_eV_per_guest": {"r2SCAN": -2.54, "PBEsol": -2.35, "RPBE": -2.37, "r2SCAN+rVV10": -2.55}, "agreement_on_that_change": "The methods agree on the sign. They span 0.2 eV, or 8% of their mean size.", "change_in_the_relaxed_work_percent": {"r2SCAN": -15.1, "PBEsol": -13.6, "RPBE": -15.8, "r2SCAN+rVV10": -13.7}, "change_in_the_rigid_work_eV_per_guest": {"r2SCAN": -2.77, "PBEsol": -2.5, "RPBE": -2.56, "r2SCAN+rVV10": -2.78}, "change_in_the_peak_traction_percent": {"r2SCAN": -12.4, "PBEsol": -10.1, "RPBE": -12.0, "r2SCAN+rVV10": -11.9}, "agreement_on_the_traction's_change": "The methods agree on the sign. They span 2.3 percentage points, or 20% of their mean size.", "relaxed_work_of_separation_J_per_m2": {"with_guests": {"r2SCAN": 5.78, "PBEsol": 6.12, "RPBE": 5.01, "r2SCAN+rVV10": 6.46}, "clean": {"r2SCAN": 6.81, "PBEsol": 7.08, "RPBE": 5.96, "r2SCAN+rVV10": 7.48}}, "peak_traction_GPa": {"with_guests": {"r2SCAN": 37.6, "PBEsol": 37.9, "RPBE": 32.7, "r2SCAN+rVV10": 39.3}, "clean": {"r2SCAN": 42.9, "PBEsol": 42.2, "RPBE": 37.1, "r2SCAN+rVV10": 44.6}}, "cut": {"bonds_broken_in_the_cell": "16 Mo–Mo of 2.73 Å, 8 Mo–Mo of 3.15 Å", "outermost_atoms": "4 Mo on both faces", "gap_between_its_atomic_planes_ang": 1.58}, "perfect_crystal_r2SCAN": {"space_group": "Im-3m (229)", "conventional_cell_to_which_the_indices_refer": {"a_ang": 3.151}, "atoms": [{"element": "Mo", "neighbours_ang": "8 Mo at 2.729, 6 Mo at 3.151", "bader_charge_e": 0.0}]}, "guest_in_the_crystal_r2SCAN": {"distance_from_the_cut's_middle_ang": 0.79, "neighbours_ang": "8 Mo at 2.746, 2 Mo at 3.138, 4 Mo at 3.151", "bader_charge_e": -0.81, "expansion_along_the_normal_on_the_coarser_mesh_ang": 0.0, "that_on_the_finer_mesh_estimated_from_its_remaining_stress_ang": -0.04, "starts_on_the_coarser_mesh": [{"start": "one of the search's", "ended": "as the one given"}], "structure": {"cell_ang": [[6.303, 0.0, 0.0], [0.0, 6.303, 0.0], [0.0, 0.0, 15.753]], "atoms_ang": ["Mo 1.565 -1.565 0.796", "Mo 3.151 -3.151 2.350", "Mo 4.728 -4.728 3.936", "Mo 6.303 -6.303 5.495", "Mo 7.878 -7.878 7.089", "Mo 9.454 -9.454 8.681", "Mo 11.031 -11.031 10.242", "Mo 12.606 -12.606 11.829", "Mo 14.171 -14.171 13.382", "Mo 1.565 1.565 0.796", "Mo 3.151 0.000 2.364", "Mo 4.728 -1.575 3.936", "Mo 6.303 -3.151 5.515", "Mo 7.878 -4.727 7.089", "Mo 9.454 -6.303 8.663", "Mo 11.031 -7.878 10.242", "Mo 12.606 -9.454 11.814", "Mo 14.171 -11.040 13.382", "Mo 15.757 -12.606 14.965", "Mo 4.738 -1.565 0.796", "Mo 6.303 -3.151 2.364", "Mo 7.878 -4.728 3.936", "Mo 9.454 -6.303 5.515", "Mo 11.030 -7.878 7.089", "Mo 12.606 -9.454 8.663", "Mo 14.180 -11.031 10.242", "Mo 15.757 -12.606 11.814", "Mo 17.343 -14.171 13.382", "Mo 18.908 -15.757 14.965", "Mo 4.738 1.565 0.796", "Mo 6.303 0.000 2.349", "Mo 7.878 -1.575 3.936", "Mo 9.454 -3.151 5.497", "Mo 11.030 -4.727 7.089", "Mo 12.606 -6.303 8.683", "Mo 14.180 -7.878 10.242", "Mo 15.757 -9.454 11.828", "Mo 17.343 -11.040 13.382", "Mo 18.908 -12.606 14.965", "As 15.757 -15.757 14.965"]}}, "guest_on_a_face_r2SCAN": {"face": "upper", "height_over_the_host's_outermost_atom_ang": 0.12, "neighbours_ang": "4 Mo at 2.706, 1 Mo at 3.059, 2 Mo at 3.140, 2 Mo at 3.167", "bader_charge_e": -0.79, "work_function_eV": {"upper_face": 3.51, "lower_face": 3.96}, "starts_on_the_coarser_mesh": [{"start": "one of the search's", "ended": "as the one given"}], "structure": {"cell_ang": [[6.303, 0.0, 0.0], [0.0, 6.303, 0.0], [0.0, 0.0, 26.7]], "atoms_ang": ["Mo 1.749 -1.395 6.358", "Mo 3.143 -3.160 7.793", "Mo 4.730 -4.724 9.409", "Mo 6.301 -6.305 10.955", "Mo 7.878 -7.878 12.553", "Mo 9.454 -9.454 14.128", "Mo 11.025 -11.026 15.724", "Mo 12.606 -12.606 17.220", "Mo 14.154 -14.152 18.906", "Mo 1.401 1.401 6.357", "Mo 3.161 0.009 7.793", "Mo 4.726 -1.577 9.410", "Mo 6.302 -3.152 10.955", "Mo 7.878 -4.727 12.553", "Mo 9.454 -6.303 14.128", "Mo 11.027 -7.881 15.724", "Mo 12.607 -9.453 17.244", "Mo 14.154 -11.058 18.911", "Mo 15.756 -12.614 20.258", "Mo 4.554 -1.749 6.361", "Mo 6.312 -3.142 7.793", "Mo 7.878 -4.728 9.408", "Mo 9.454 -6.303 10.955", "Mo 11.030 -7.878 12.553", "Mo 12.606 -9.454 14.128", "Mo 14.187 -11.024 15.725", "Mo 15.758 -12.604 17.244", "Mo 17.361 -14.153 18.903", "Mo 18.900 -15.758 20.258", "Mo 4.908 1.749 6.358", "Mo 6.295 -0.008 7.792", "Mo 7.882 -1.573 9.409", "Mo 9.453 -3.153 10.953", "Mo 11.030 -4.727 12.553", "Mo 12.606 -6.303 14.128", "Mo 14.185 -7.883 15.724", "Mo 15.757 -9.454 17.323", "Mo 17.362 -11.057 18.906", "Mo 18.909 -12.605 20.245", "As 15.762 -15.752 20.381"]}}, "clean_slab_r2SCAN": {"work_function_eV": 3.97, "largest_move_from_the_crystal's_sites_ang": 0.27, "gain_over_the_plane's_own_cell_by_reconstructing_J_per_m2": 0.15}, "rigid_opening_with_guests_r2SCAN": {"columns": ["opening_ang", "energy_J_per_m2", "traction_GPa", "largest_moment_muB"], "rows": ["0 | 0.0 | 0.76 | –", "0.25 | 0.427 | 28.5 | –", "0.45 | 1.092 | 36.4 | –", "0.58 | 1.575 | 37.6 | –", "0.65 | 1.838 | 37.3 | –", "0.9 | 2.736 | 34.1 | –", "1.4 | 4.188 | 23.8 | –", "2.2 | 5.492 | 10.5 | 0.64", "apart | 6.455 | – | 0.68"]}, "rigid_opening_clean_r2SCAN": {"columns": ["opening_ang", "energy_J_per_m2", "traction_GPa", "largest_moment_muB"], "rows": ["0 | 0.0 | -0.46 | –", "0.25 | 0.418 | 31.0 | –", "0.45 | 1.153 | 40.9 | –", "0.65 | 2.0 | 42.9 | –", "0.9 | 3.052 | 40.6 | –", "1.4 | 4.792 | 29.3 | –", "2.2 | 6.391 | 12.4 | 0.62", "apart | 7.573 | – | 0.74"]}, "notes_on_the_results": {"doubts": ["From either of two starts, a single point for PBEsol's value kept under half the moments of the state that it repeats, so it may be another magnetic state's.", "From either of two starts, a single point for RPBE's value kept under half the moments of the state that it repeats, so it may be another magnetic state's.", "r²SCAN gave the host's atoms at the faces moments of up to 0.74 μB, though the crystal isn't a magnet. It tends to overstate metals' magnetism."]}, "run_times": ["r²SCAN relaxation of the crystal, in VASP (1 atoms): 178 s on 16 vCPUs (AMD EPYC).", "a search of cuts and their faces on the learned potential PET-MAD (10 atoms): 68 s on 16 vCPUs (Intel Xeon).", "r²SCAN relaxation of a slab, in VASP (10 atoms): 504 s on 16 vCPUs (AMD EPYC).", "r²SCAN trial of moments, in VASP (10 atoms): 2,384 s on 16 vCPUs (AMD EPYC).", "r²SCAN relaxation of a slab, from a shake, in VASP (10 atoms): 1,091 s on 16 vCPUs (AMD EPYC).", "a search of faces in a wider cell on the learned potential PET-MAD (40 atoms): 252 s on 16 vCPUs (Intel Xeon).", "r²SCAN relaxation of a slab, in VASP, 3 runs (40 atoms): 1,081 to 5,395 s each on 32 vCPUs (AMD EPYC).", "r²SCAN trial of moments, in VASP (40 atoms): 6,161 s on 32 vCPUs (AMD EPYC).", "r²SCAN relaxation of a slab, from a shake, in VASP (40 atoms): 6,433 s on 32 vCPUs (AMD EPYC).", "a search of a guest's sites on the learned potential PET-MAD (40 atoms): 105 s on 16 vCPUs (AMD EPYC).", "r²SCAN single point of the closed cell, in VASP, 3 runs (40 atoms): 1,000 to 1,833 s each on 32 vCPUs (AMD EPYC, Intel Xeon).", "r²SCAN single point of a slab, in VASP, 4 runs (40 atoms): 3,921 to 24,427 s each on 32 vCPUs (AMD EPYC, Intel Xeon).", "r²SCAN single point of a partly opened cut, in VASP, 13 runs (40 atoms): 1,356 to 14,934 s each on 32 vCPUs (AMD EPYC, Intel Xeon).", "PBEsol relaxation of the crystal, in VASP (1 atoms): 78 s on 16 vCPUs (AMD EPYC).", "PBEsol single point of the closed cell, in VASP, 2 runs (40 atoms): 855 to 1,882 s each on 32 vCPUs (Intel Xeon).", "PBEsol single point of a slab, in VASP, 6 runs (40 atoms): 1,994 to 7,959 s each on 32 vCPUs (AMD EPYC, Intel Xeon).", "PBEsol single point of a partly opened cut, in VASP, 2 runs (40 atoms): 907 to 1,377 s each on 32 vCPUs (AMD EPYC, Intel Xeon).", "RPBE relaxation of the crystal, in VASP (1 atoms): 36 s on 16 vCPUs (AMD EPYC).", "RPBE single point of the closed cell, in VASP, 2 runs (40 atoms): 942 to 1,228 s each on 32 vCPUs (Intel Xeon).", "RPBE single point of a slab, in VASP, 6 runs (40 atoms): 1,475 to 5,516 s each on 32 vCPUs (AMD EPYC, Intel Xeon).", "RPBE single point of a partly opened cut, in VASP, 2 runs (40 atoms): 847 to 1,529 s each on 32 vCPUs (AMD EPYC).", "r²SCAN+rVV10 single point of the closed cell, in VASP, 2 runs (40 atoms): 1,224 to 1,419 s each on 32 vCPUs (AMD EPYC).", "r²SCAN+rVV10 single point of a slab, in VASP, 4 runs (40 atoms): 1,966 to 6,296 s each on 32 vCPUs (AMD EPYC).", "r²SCAN+rVV10 single point of a partly opened cut, in VASP, 2 runs (40 atoms): 1,623 to 1,868 s each on 32 vCPUs (AMD EPYC).", "r²SCAN relaxation of the crystal with its guest, in VASP (40 atoms): 1,722 s on 32 vCPUs (AMD EPYC)."]}